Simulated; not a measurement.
{"formula": "GaAsO4·H2O", "space_group": "C2/c", "property": "band gap", "method": {"name": "HSE06, without phonons or spin–orbit coupling, but for the values that name the coupling", "program": "dft", "known_error": "In our tests on crystals other than halides to which it gave 4 to 6 eV, HSE06 missed 14 measured band gaps by 0.4 eV on average, nearly always too narrow, and 28 edges of absorption by as much, either way."}, "values": {"band_gap_eV": 5.17, "gap_type": "direct", "valence_top_at": "Γ", "conduction_bottom_at": "Γ", "least_direct_gap_eV": 5.17, "band_gap_with_spin_orbit_eV": 5.17}, "structure": {"cell": {"a": 6.77, "b": 7.961, "c": 7.372, "beta": 114.36}, "sites": [["Ga", "4c", 0.25, 0.25, 0], ["H", "8f", 0.0837, 0.0464, 0.6971], ["As", "4e", 0, 0.4253, 0.25], ["O", "4e", 0, 0.8778, 0.25], ["O", "8f", 0.0198, 0.308, 0.0699], ["O", "8f", 0.2271, 0.4554, 0.8515]], "relaxed_in": "r²SCAN", "starting_structure": "a guess, made by putting other elements into another crystal's structure, and relaxing or resizing it with learned potentials"}, "ground_state": {"method": "r²SCAN", "program": "dft", "energy_above_hull_meV_per_atom": 0, "band_gap_eV": 3.91, "magnetic_order": "none"}, "notes_on_the_results": {"notes": ["Spin–orbit coupling doesn't change the gap in r²SCAN on this structure, and so is taken not to change HSE06's."]}, "run_times": {"this_property": ["HSE06 single point with band energies (18 atoms, 30 k-points, bands at 3 k-points): 7 s on 16 vCPUs (AMD EPYC).", "r²SCAN+SOC single point with band energies (18 atoms, 48 k-points, with a search for the band edges over many further k-points): 10 s on 16 vCPUs (Intel Xeon).", "Together these used 4.5 vCPU-minutes.", "Of these, the runs added for a study of the band edges with spin–orbit coupling (methods run: r²SCAN+SOC) used 2.7 vCPU-minutes.", "A calculation may also rest on runs that weren't added for it."]}}